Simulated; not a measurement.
{"series": "Mo clusters on α-cristobalite SiO₂(101) with 2.4 OSiMe₃ and 2.4 OH per nm²", "what_changes": "the number of atoms", "about": "These values are gathered from the members' own records, and the series may have further members that aren't given here. A pair of members is compared in the methods that have both. The methods disagree on it if two put it in opposite orders, each by more than any stated margin, and it's otherwise too close to tell if one is within that margin. Signs are counted likewise. A percentage is null where the mean size is within the margin. Agreement between methods doesn't show that they're right.", "quantities": [{"quantity": "binding of the last atom, against a lone adatom, in eV", "methods_and_checks": ["Slab DFT in our DFT code, on the lowest flat and heaped clusters that a search with learned potentials and DFT found. Each semilocal method relaxed those, and any hybrid's or VASP's values are single points. A positive binding is a gain. One that breaks or much stretches a bond of the slab counts as reacted, and is used only where no other was found, or where most clusters react. A cluster is heaped if an atom sits on top of others, or stands over 1.2 Å above one and clearly further from the slab, so an upright one counts. Any other is called flat, and can be tilted, puckered or even three-dimensional. Either may be a saddle. This method missed our own marks against measurements. In r²SCAN+rVV10, dimers' binding on metals had a median error of 47% (0.09 eV; always guessing the measured median gives 34%), too strong in 6 of 14, with the right sign in 10 of 11 changes over 0.1 eV. Lone atoms' binding, nearly all on metals, had a median error of 26% (0.53 eV; always guessing the measured median gives 15%), too strong in 21 of 26, with the right sign in 48 of 62 changes over 0.1 eV. Whether the flat cluster of six is the lower gave the observed wetting in 50 of 59 pairs, and wrongly said 'wets' in 9 and 'does not wet' in 0, while guessing that metals alone are wetted gets 50. No nitride, silica or passivated face was among these. The search can miss a form's lowest cluster, and the slab, its mesh or a sheet's cell can be too small. A search of twice the effort from another seed, on 25 random pairs whose surface mostly stays intact, ended over 0.1 eV lower for 8 of 129 structures and as much higher for 1 (by at most 1.2 eV, or 11% of that one's binding against free atoms). It found 6 forms that the first hadn't, and missed 3. With a denser mesh (and a metal one layer thicker) or a wider sheet, the binding per atom of 12 clusters of four against free atoms moved by at most 0.09 eV (2%). Heaped less flat moved by at most 0.11 eV (10% of its mean size), but for one case whose new search missed the lowest heap, by 2.0 eV."], "members": [{"member": "2 atoms", "note": "A reacted structure lies 0.3 eV lower in r²SCAN+rVV10. Its own record lists doubts.", "r²SCAN+rVV10": 2.64, "PBEsol": 4.9, "rev-vdW-DF2": 4.43, "HSE06+D3(BJ)": 2.27}, {"member": "3 atoms", "note": "A reacted structure lies 2.5 eV lower in r²SCAN+rVV10. Its own record lists doubts.", "r²SCAN+rVV10": 1.89, "PBEsol": 3.24, "rev-vdW-DF2": 2.77}, {"member": "4 atoms", "note": "Its flat form's atoms differ in height by 1.9 Å, so that form isn't a level layer. A reacted structure lies 2.7 eV lower in r²SCAN+rVV10. Its own record lists doubts.", "r²SCAN+rVV10": 3.38, "PBEsol": 4.91, "rev-vdW-DF2": 4.29}, {"member": "5 atoms", "note": "A reacted structure lies 1.7 eV lower in r²SCAN+rVV10. Its own record lists doubts.", "r²SCAN+rVV10": 3.39, "PBEsol": 5.14, "rev-vdW-DF2": 4.46}, {"member": "6 atoms", "note": "In r²SCAN+rVV10 the lone adatom has sunk into the surface, while 3 of the 6 atoms of the cluster that the energies use lie over 1.5 Å higher. So its bindings against lone adatoms include the cost of bringing those up, and don't say how atoms bind when they meet on top of the surface. A reacted structure lies 2.1 eV lower in r²SCAN+rVV10. Its own record lists doubts.", "r²SCAN+rVV10": 3.76, "PBEsol": 5.15, "rev-vdW-DF2": 4.68}], "agreement": {"margin": 0.05, "all methods": {"on_each_member's_sign": {"agree": 5, "disagree": 0}, "on_each_pair's_order": {"agree": 6, "disagree": 1, "too_close_to_tell": 3}}, "PBEsol against r²SCAN+rVV10": {"on_each_member's_sign": {"agree": 5, "disagree": 0}, "on_each_pair's_order": {"agree": 7, "disagree": 0, "too_close_to_tell": 3}, "mean_difference": 1.66, "mean_absolute_difference_as_percent_of_the_mean_size": 55.0, "mean_absolute_difference_in_changes_between_members_as_percent_of_their_mean_size": 48.6}, "rev-vdW-DF2 against r²SCAN+rVV10": {"on_each_member's_sign": {"agree": 5, "disagree": 0}, "on_each_pair's_order": {"agree": 7, "disagree": 1, "too_close_to_tell": 2}, "mean_difference": 1.11, "mean_absolute_difference_as_percent_of_the_mean_size": 37.0, "mean_absolute_difference_in_changes_between_members_as_percent_of_their_mean_size": 44.1}}}, {"quantity": "energy per atom over the bulk metal, in eV", "methods_and_checks": ["Slab DFT in our DFT code, on the lowest flat and heaped clusters that a search with learned potentials and DFT found. Each semilocal method relaxed those, and any hybrid's or VASP's values are single points. A positive binding is a gain. One that breaks or much stretches a bond of the slab counts as reacted, and is used only where no other was found, or where most clusters react. A cluster is heaped if an atom sits on top of others, or stands over 1.2 Å above one and clearly further from the slab, so an upright one counts. Any other is called flat, and can be tilted, puckered or even three-dimensional. Either may be a saddle. This method missed our own marks against measurements. In r²SCAN+rVV10, dimers' binding on metals had a median error of 47% (0.09 eV; always guessing the measured median gives 34%), too strong in 6 of 14, with the right sign in 10 of 11 changes over 0.1 eV. Lone atoms' binding, nearly all on metals, had a median error of 26% (0.53 eV; always guessing the measured median gives 15%), too strong in 21 of 26, with the right sign in 48 of 62 changes over 0.1 eV. Whether the flat cluster of six is the lower gave the observed wetting in 50 of 59 pairs, and wrongly said 'wets' in 9 and 'does not wet' in 0, while guessing that metals alone are wetted gets 50. No nitride, silica or passivated face was among these. The search can miss a form's lowest cluster, and the slab, its mesh or a sheet's cell can be too small. A search of twice the effort from another seed, on 25 random pairs whose surface mostly stays intact, ended over 0.1 eV lower for 8 of 129 structures and as much higher for 1 (by at most 1.2 eV, or 11% of that one's binding against free atoms). It found 6 forms that the first hadn't, and missed 3. With a denser mesh (and a metal one layer thicker) or a wider sheet, the binding per atom of 12 clusters of four against free atoms moved by at most 0.09 eV (2%). Heaped less flat moved by at most 0.11 eV (10% of its mean size), but for one case whose new search missed the lowest heap, by 2.0 eV."], "members": [{"member": "2 atoms", "note": "A reacted structure lies 0.3 eV lower in r²SCAN+rVV10. Its own record lists doubts.", "r²SCAN+rVV10": 4.23, "PBEsol": 4.42, "rev-vdW-DF2": 4.13}, {"member": "3 atoms", "note": "A reacted structure lies 2.5 eV lower in r²SCAN+rVV10. Its own record lists doubts.", "r²SCAN+rVV10": 4.04, "PBEsol": 4.16, "rev-vdW-DF2": 3.95}, {"member": "4 atoms", "note": "Its flat form's atoms differ in height by 1.9 Å, so that form isn't a level layer. A reacted structure lies 2.7 eV lower in r²SCAN+rVV10. Its own record lists doubts.", "r²SCAN+rVV10": 3.57, "PBEsol": 3.61, "rev-vdW-DF2": 3.48}, {"member": "5 atoms", "note": "A reacted structure lies 1.7 eV lower in r²SCAN+rVV10. Its own record lists doubts.", "r²SCAN+rVV10": 3.29, "PBEsol": 3.24, "rev-vdW-DF2": 3.16}, {"member": "6 atoms", "note": "A reacted structure lies 2.1 eV lower in r²SCAN+rVV10. Its own record lists doubts.", "r²SCAN+rVV10": 3.04, "PBEsol": 2.98, "rev-vdW-DF2": 2.91}], "agreement": {"margin": 0.04, "all methods": {"on_each_member's_sign": {"agree": 5, "disagree": 0}, "on_each_pair's_order": {"agree": 10, "disagree": 0}}, "PBEsol against r²SCAN+rVV10": {"on_each_member's_sign": {"agree": 5, "disagree": 0}, "on_each_pair's_order": {"agree": 10, "disagree": 0}, "mean_difference": 0.048, "mean_absolute_difference_as_percent_of_the_mean_size": 2.5, "mean_absolute_difference_in_changes_between_members_as_percent_of_their_mean_size": 21.4}, "rev-vdW-DF2 against r²SCAN+rVV10": {"on_each_member's_sign": {"agree": 5, "disagree": 0}, "on_each_pair's_order": {"agree": 10, "disagree": 0}, "mean_difference": -0.108, "mean_absolute_difference_as_percent_of_the_mean_size": 3.0, "mean_absolute_difference_in_changes_between_members_as_percent_of_their_mean_size": 3.8}}}]}